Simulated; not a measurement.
{"series": "Reactions of RhCp in the gas: oxidative addition", "what_changes": "the other molecule", "about": "These values are gathered from the members' own records, and the series may have further members that aren't given here. A pair of members is compared in the methods that have both. The methods disagree on it if two put it in opposite orders, each by more than any stated margin, and it's otherwise too close to tell if one is within that margin. Signs are counted likewise. A percentage is null where the mean size is within the margin. Agreement between methods doesn't show that they're right.", "quantities": [{"quantity": "the reaction's enthalpy at 298 K, in kJ/mol", "methods_and_checks": ["Single points in def2-TZVPD in PySCF, on ωB97X-D3(BJ) structures (or in a few cases ωB97X-V's) that the learned potential OrbMol-v2 proposed, with harmonic thermal terms. Each is one reaction of free molecules in the gas, which was listed by rule, and the pair may react faster in another way. Against measurements on small molecules, ωB97M-V missed three of our five marks. Its reaction enthalpies are off by 7 kJ/mol on average (8%) in 27 cases with no transition metal, which passed, and by 20 (24%) in 14 with one, which missed. Its 16 rates of abstraction are off threefold on average, which passed. Its 12 other rates are off twentyfold, and their changes between like cases by 106%, which missed. The worst are its only two of transition metals: Ti(NMe2)4 with NH3 is ten million times too slow, for no known reason, and Fe(CO)4 with H2, which changes spin, 20,000 times too fast. Its 20 activation energies are off by 7 kJ/mol (42%), which missed. In that order CCSD(T), which lacks that Ti case, is off by 6%, 16%, elevenfold, eightfold and 21%. Four more cases have no calculated rate. Nearly all the rates are of silanes and germanes, and none is of Mo, W, Ru, Rh or Ir, nor of an exchange between centres, a silylation, an addition to an oxo or a transfer of O."], "members": [{"member": "RhCp + CH3CH2I → Rh(C2H5)CpI (Cp is cyclopentadienyl, C5H5) (RhCp as a triplet)", "note": "Its own record has doubts.", "ωB97M-V": -240.9, "PW6B95-D3(BJ)": -249.7, "PBE0-D3(BJ)": -257.0, "r²SCAN-D4": -293.0}, {"member": "RhCp + CH3OH → RhH(CH3O)Cp (Cp is cyclopentadienyl, C5H5) (RhCp as a triplet)", "note": "Its own record has doubts.", "ωB97M-V": -93.5, "PW6B95-D3(BJ)": -99.6, "PBE0-D3(BJ)": -108.0, "r²SCAN-D4": -159.0}, {"member": "RhCp + CH4 → RhH(CH3)Cp (Cp is cyclopentadienyl, C5H5) (RhCp as a triplet)", "note": "Its own record has doubts.", "ωB97M-V": -41.5, "PW6B95-D3(BJ)": -41.0, "PBE0-D3(BJ)": -53.0, "r²SCAN-D4": -89.6}, {"member": "RhCp + Cl2 → RhCpCl2 (Cp is cyclopentadienyl, C5H5) (RhCp as a triplet)", "note": "Its own record has doubts.", "ωB97M-V": -409.9, "PW6B95-D3(BJ)": -424.2, "PBE0-D3(BJ)": -432.0, "r²SCAN-D4": -485.8}, {"member": "RhCp + H2 → RhH2Cp (Cp is cyclopentadienyl, C5H5) (RhCp as a triplet)", "note": "Its own record has doubts.", "ωB97M-V": -105.7, "PW6B95-D3(BJ)": -101.7, "PBE0-D3(BJ)": -114.3, "r²SCAN-D4": -143.9}, {"member": "RhCp + H2O → RhHCp(OH) (Cp is cyclopentadienyl, C5H5) (RhCp as a triplet)", "note": "Its own record has doubts.", "ωB97M-V": -86.5, "PW6B95-D3(BJ)": -93.1, "PBE0-D3(BJ)": -99.0, "r²SCAN-D4": -153.4}, {"member": "RhCp + H2S → RhHCp(SH) (Cp is cyclopentadienyl, C5H5) (RhCp as a triplet)", "note": "Its own record has doubts.", "ωB97M-V": -176.2, "PW6B95-D3(BJ)": -189.4, "PBE0-D3(BJ)": -200.5, "r²SCAN-D4": -246.1}, {"member": "RhCp + HBr → RhHCpBr (Cp is cyclopentadienyl, C5H5) (RhCp as a triplet)", "note": "Its own record has doubts.", "ωB97M-V": -192.0, "PW6B95-D3(BJ)": -201.4, "PBE0-D3(BJ)": -209.0, "r²SCAN-D4": -249.9}, {"member": "RhCp + HCl → RhHCpCl (Cp is cyclopentadienyl, C5H5) (RhCp as a triplet)", "note": "Its own record has doubts.", "ωB97M-V": -170.3, "PW6B95-D3(BJ)": -178.6, "PBE0-D3(BJ)": -185.6, "r²SCAN-D4": -229.4}, {"member": "RhCp + HF → RhHCpF (Cp is cyclopentadienyl, C5H5) (RhCp as a triplet)", "note": "Its own record has doubts.", "ωB97M-V": -94.1, "PW6B95-D3(BJ)": -99.4, "PBE0-D3(BJ)": -102.3, "r²SCAN-D4": -157.6}, {"member": "RhCp + HI → RhHCpI (Cp is cyclopentadienyl, C5H5) (RhCp as a triplet)", "note": "Its own record has doubts.", "ωB97M-V": -207.4, "PW6B95-D3(BJ)": -218.9, "PBE0-D3(BJ)": -227.6, "r²SCAN-D4": -265.7}, {"member": "RhCp + N2H4 → Rh(NH2)2Cp (Cp is cyclopentadienyl, C5H5) (RhCp as a triplet)", "note": "Its own record has doubts.", "ωB97M-V": -222.7, "PW6B95-D3(BJ)": -236.9, "PBE0-D3(BJ)": -242.8, "r²SCAN-D4": -308.3}, {"member": "RhCp + NH3 → RhH(NH2)Cp (Cp is cyclopentadienyl, C5H5) (RhCp as a triplet)", "note": "Its own record has doubts.", "ωB97M-V": -100.9, "PW6B95-D3(BJ)": -108.0, "PBE0-D3(BJ)": -117.4, "r²SCAN-D4": -165.8}, {"member": "RhCp + PH3 → RhH(PH2)Cp (Cp is cyclopentadienyl, C5H5) (RhCp as a triplet)", "note": "Its own record has doubts.", "ωB97M-V": -157.3, "PW6B95-D3(BJ)": -173.4, "PBE0-D3(BJ)": -188.2, "r²SCAN-D4": -234.3}, {"member": "RhCp + Si2H6 → Rh(SiH3)2Cp (Cp is cyclopentadienyl, C5H5) (RhCp as a triplet)", "note": "Its own record has doubts.", "ωB97M-V": -203.8, "PW6B95-D3(BJ)": -204.9, "PBE0-D3(BJ)": -212.0, "r²SCAN-D4": -244.2}, {"member": "RhCp + SiH2Cl2 → Rh(SiH2Cl)CpCl (Cp is cyclopentadienyl, C5H5) (RhCp as a triplet)", "note": "Its own record has doubts.", "ωB97M-V": -145.8, "PW6B95-D3(BJ)": -157.9, "PBE0-D3(BJ)": -166.5, "r²SCAN-D4": -201.6}, {"member": "RhCp + SiH2Cl2 → RhH(SiHCl2)Cp (Cp is cyclopentadienyl, C5H5) (RhCp as a triplet)", "note": "Its own record has doubts.", "ωB97M-V": -203.0, "PW6B95-D3(BJ)": -208.4, "PBE0-D3(BJ)": -218.1, "r²SCAN-D4": -252.3}, {"member": "RhCp + SiHCl3 → RhH(SiCl3)Cp (Cp is cyclopentadienyl, C5H5) (RhCp as a triplet)", "note": "Its own record has doubts.", "ωB97M-V": -203.4, "PW6B95-D3(BJ)": -209.5, "PBE0-D3(BJ)": -219.1, "r²SCAN-D4": -252.9}], "agreement": {"margin": 4.0, "all methods": {"on_each_member's_sign": {"agree": 18, "disagree": 0}, "on_each_pair's_order": {"agree": 135, "disagree": 7, "too_close_to_tell": 11}}, "PW6B95-D3(BJ) against ωB97M-V": {"on_each_member's_sign": {"agree": 18, "disagree": 0}, "on_each_pair's_order": {"agree": 143, "disagree": 1, "too_close_to_tell": 9}, "mean_difference": -7.84, "mean_absolute_difference_as_percent_of_the_mean_size": 4.9, "mean_absolute_difference_in_changes_between_members_as_percent_of_their_mean_size": 7.0}, "PBE0-D3(BJ) against ωB97M-V": {"on_each_member's_sign": {"agree": 18, "disagree": 0}, "on_each_pair's_order": {"agree": 143, "disagree": 0, "too_close_to_tell": 10}, "mean_difference": -16.5, "mean_absolute_difference_as_percent_of_the_mean_size": 9.7, "mean_absolute_difference_in_changes_between_members_as_percent_of_their_mean_size": 7.6}, "r²SCAN-D4 against ωB97M-V": {"on_each_member's_sign": {"agree": 18, "disagree": 0}, "on_each_pair's_order": {"agree": 136, "disagree": 7, "too_close_to_tell": 10}, "mean_difference": -59.9, "mean_absolute_difference_as_percent_of_the_mean_size": 35.3, "mean_absolute_difference_in_changes_between_members_as_percent_of_their_mean_size": 16.7}}}, {"quantity": "the enthalpy of the fastest path's highest saddle over the free reactants at 298 K, in kJ/mol", "methods_and_checks": ["Single points in def2-TZVPD in PySCF, on ωB97X-D3(BJ) structures (or in a few cases ωB97X-V's) that the learned potential OrbMol-v2 proposed, with harmonic thermal terms. Each is one reaction of free molecules in the gas, which was listed by rule, and the pair may react faster in another way. Against measurements on small molecules, ωB97M-V missed three of our five marks. Its reaction enthalpies are off by 7 kJ/mol on average (8%) in 27 cases with no transition metal, which passed, and by 20 (24%) in 14 with one, which missed. Its 16 rates of abstraction are off threefold on average, which passed. Its 12 other rates are off twentyfold, and their changes between like cases by 106%, which missed. The worst are its only two of transition metals: Ti(NMe2)4 with NH3 is ten million times too slow, for no known reason, and Fe(CO)4 with H2, which changes spin, 20,000 times too fast. Its 20 activation energies are off by 7 kJ/mol (42%), which missed. In that order CCSD(T), which lacks that Ti case, is off by 6%, 16%, elevenfold, eightfold and 21%. Four more cases have no calculated rate. Nearly all the rates are of silanes and germanes, and none is of Mo, W, Ru, Rh or Ir, nor of an exchange between centres, a silylation, an addition to an oxo or a transfer of O."], "members": [{"member": "RhCp + CH3OH → RhH(CH3O)Cp (Cp is cyclopentadienyl, C5H5) (RhCp as a triplet)", "note": "Its own record has doubts.", "ωB97M-V": 17.1, "PW6B95-D3(BJ)": 9.0, "PBE0-D3(BJ)": 2.1, "r²SCAN-D4": -42.2}, {"member": "RhCp + H2O → RhHCp(OH) (Cp is cyclopentadienyl, C5H5) (RhCp as a triplet)", "note": "Its own record has doubts.", "ωB97M-V": 38.8, "PW6B95-D3(BJ)": 33.2, "PBE0-D3(BJ)": 26.9, "r²SCAN-D4": -13.4}, {"member": "RhCp + H2S → RhHCp(SH) (Cp is cyclopentadienyl, C5H5) (RhCp as a triplet)", "note": "Its own record has doubts.", "ωB97M-V": -77.6, "PW6B95-D3(BJ)": -90.1, "PBE0-D3(BJ)": -105.4, "r²SCAN-D4": -140.1}, {"member": "RhCp + HF → RhHCpF (Cp is cyclopentadienyl, C5H5) (RhCp as a triplet)", "note": "Its own record has doubts.", "ωB97M-V": 30.7, "PW6B95-D3(BJ)": 26.2, "PBE0-D3(BJ)": 23.0, "r²SCAN-D4": -18.1}, {"member": "RhCp + NH3 → RhH(NH2)Cp (Cp is cyclopentadienyl, C5H5) (RhCp as a triplet)", "note": "Its own record has doubts.", "ωB97M-V": 26.5, "PW6B95-D3(BJ)": 19.0, "PBE0-D3(BJ)": 5.7, "r²SCAN-D4": -33.5}], "agreement": {"margin": 4.0, "all methods": {"on_each_member's_sign": {"agree": 1, "disagree": 4}, "on_each_pair's_order": {"agree": 8, "disagree": 0, "too_close_to_tell": 2}}, "PW6B95-D3(BJ) against ωB97M-V": {"on_each_member's_sign": {"agree": 5, "disagree": 0}, "on_each_pair's_order": {"agree": 10, "disagree": 0}, "mean_difference": -7.64, "mean_absolute_difference_as_percent_of_the_mean_size": 20.0, "mean_absolute_difference_in_changes_between_members_as_percent_of_their_mean_size": 7.5}, "PBE0-D3(BJ) against ωB97M-V": {"on_each_member's_sign": {"agree": 4, "disagree": 0, "too_close_to_tell": 1}, "on_each_pair's_order": {"agree": 8, "disagree": 0, "too_close_to_tell": 2}, "mean_difference": -16.6, "mean_absolute_difference_as_percent_of_the_mean_size": 43.6, "mean_absolute_difference_in_changes_between_members_as_percent_of_their_mean_size": 19.9}, "r²SCAN-D4 against ωB97M-V": {"on_each_member's_sign": {"agree": 1, "disagree": 4}, "on_each_pair's_order": {"agree": 10, "disagree": 0}, "mean_difference": -56.6, "mean_absolute_difference_as_percent_of_the_mean_size": 148.3, "mean_absolute_difference_in_changes_between_members_as_percent_of_their_mean_size": 14.3}}}]}